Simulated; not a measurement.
{"formula": "Mg(HF)2(AsF6)2", "space_group": "P-1", "property": "effective masses", "method": {"name": "r²SCAN+rVV10 without spin–orbit coupling or phonons, as the bare bands' conductivity masses, averaged over each edge's carriers at 300 K", "program": "The DFT code and BoltzTraP2 26.3.1", "known_error": "We have no test on bands as narrow as its holes', whose masses depend strongly on the functional, and whose real carriers often hop as small polarons, while in our tests the electrons' masses of 12 semiconductors were 8% off HSE06's."}, "notes": ["A carrier's mass is the harmonic mean over directions.", "The distance to the next band is the least at one k-point, among the states within 0.1 eV of the edge.", "A density-of-states mass gives the effective density of states at 300 K, and can lie under the conductivity mass where a band isn't parabolic.", "Values are capped at 50 mₑ. A heavier mass is only rough, and the interpolation's noise can make it far too light.", "Coordinates of k are in the reciprocal axes of the conventional cell.", "The remaining notes are on the crystal's structure and ground state.", "The gap of a halide in r²SCAN+rVV10 is typically 25 to 35% too narrow, by our tests."], "values": {"electron_mass_mₑ": 0.97, "electron_masses_by_direction_mₑ": {"at 19° from [1−10]": 0.9, "at 9° from [101]": 0.94, "at 17° from [11−1]": 1.1}, "electron_density_of_states_mass_mₑ": 0.95, "effective_density_of_conduction_states_at_300_K_per_cm3": 2.3e+19, "conduction_bottom_at": "Γ", "distance_to_the_next_conduction_band_eV": 0.91, "hole_mass_mₑ": "over 50", "hole_masses_by_direction_mₑ": {"at 20° from [1−1−1]": 38, "at 21° from [101]": "over 50", "at 18° from b": "over 50"}, "hole_density_of_states_mass_mₑ": 31, "effective_density_of_valence_states_at_300_K_per_cm3": 4.3e+21, "valence_top_at": "near k = (0.22, 0.07, −0.29)", "distance_to_the_next_valence_band_eV": 0.0}, "structure": {"cell": {"a": 4.603, "b": 6.684, "c": 7.45, "alpha": 88.23, "beta": 88.49, "gamma": 77.62}, "sites": [["Mg", "1a", 0, 0, 0], ["As", "2i", 0.4148, 0.269, 0.2756], ["H", "2i", 0.0169, 0.3537, 0.837], ["F", "2i", 0.1666, 0.3075, 0.449], ["F", "2i", 0.1103, 0.2104, 0.8356], ["F", "2i", 0.1555, 0.4275, 0.133], ["F", "2i", 0.2572, 0.0635, 0.199], ["F", "2i", 0.3467, 0.7837, 0.9228], ["F", "2i", 0.3238, 0.8988, 0.6082], ["F", "2i", 0.4343, 0.5249, 0.6876]], "relaxed_in": "r²SCAN+rVV10", "starting_structure": "a guess, made by putting other elements into another crystal's structure, and relaxing or resizing it with learned potentials"}, "ground_state": {"method": "r²SCAN+rVV10", "program": "dft", "energy_above_hull_meV_per_atom": 7, "magnetic_order": "none"}, "notes_on_the_results": {"notes": ["Holes, whose edge lies at a point near k = (0.22, 0.07, −0.29): 38.0 mₑ at 20° from [1−1−1], 51 at 21° from [101] and 88 at 18° from b, with a harmonic mean of 52. Their density-of-states mass, with all bands and valleys, is 30.8 mₑ. At the edge's own wavevector, the next band lies 0.08 eV lower. Among the states within 0.1 eV of the edge, that vertical distance falls to zero."]}, "run_times": {"this_property": ["r²SCAN+rVV10 single point with band energies, 5 runs (19 atoms, 40 k-points): from 15 s (bands at 122 k-points) to 37 s (bands at 320 k-points) on 16 vCPUs (Intel Xeon), summing to 1.8 min.", "r²SCAN+rVV10 single point with band energies (19 atoms, 40 k-points, bands at 1 k-point): 15 s on 4 vCPUs (Intel Xeon).", "BoltzTraP2, band interpolation and Boltzmann transport (19 atoms, 7 bands, 539 irreducible k-points): 10 s on 4 vCPUs (AMD EPYC).", "Together these used 30 vCPU-minutes."]}}